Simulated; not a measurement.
{"series": "Local modes of C_i–H_i(-1) across hosts", "what_changes": "the host", "about": "These values are gathered from the members' own records, and the series may have further members that aren't given here. A pair of members is compared in the methods that have both. The methods disagree on it if two put it in opposite orders, each by more than any stated margin, and it's otherwise too close to tell if one is within that margin. Signs are counted likewise. A percentage is null where the mean size is within the margin. Agreement between methods doesn't show that they're right.", "quantities": [{"quantity": "the harmonic wavenumber of the highest local vibrational mode of the defect's light atoms and their neighbours, in cm⁻¹", "methods_and_checks": ["Plane-wave PAW DFT in VASP, by finite displacements, in cells of 64 to 224 sites. Each method relaxes the defect itself, on one fixed lattice. A mode counts as local only outside the host's phonon bands, so a defect with none may still vibrate faster than one whose mode lies in a gap between them. Another method's value is for the mode that is highest in r²SCAN, though it may not be that method's own highest. It's r²SCAN's value times their ratio, which may be from a smaller cell or fewer k-points. A small v is a vacancy. For modes of H, r²SCAN passed a check against 43 measured lines, mostly stretches, in Si, Ge, III–V and II–VI compounds and oxides. Taking the anharmonic fundamental where one is given, it was 3.3% off on average and 12% at worst, and its changes between defects in one host were 15% off, with the right sign in all 61 that were over 3%. Ten of those stretches have only a harmonic value, which was 5% too high on average. With the same anharmonic shifts, HSE06 was about 4% off (mostly too high), PBEsol 6% (mostly too low) and RPBE 3%."], "members": [{"member": "4H-SiC", "note": "In r²SCAN it lies 212% above the host's phonon bands. The light atom with the largest share is H (93%), which is nearest to C at 1.09 Å.", "r²SCAN": 2980.0, "HSE06": 2992.0, "PBEsol": 2829.0, "RPBE": 2874.0}, {"member": "diamond", "note": "In r²SCAN it lies 181% above the host's phonon bands. The light atom with the largest share is H (94%), which is nearest to C at 1.01 Å.", "r²SCAN": 3796.0, "HSE06": 3826.0, "PBEsol": 3649.0, "RPBE": 3708.0}, {"member": "silicon", "note": "In r²SCAN it lies 464% above the host's phonon bands. The light atom with the largest share is H (93%), which is nearest to C at 1.10 Å.", "r²SCAN": 2926.0, "HSE06": 2939.0, "PBEsol": 2778.0, "RPBE": 2844.0}], "agreement": {"margin": 10.0, "all methods": {"on_each_member's_sign": {"agree": 3, "disagree": 0}, "on_each_pair's_order": {"agree": 3, "disagree": 0}}, "HSE06 against r²SCAN": {"on_each_member's_sign": {"agree": 3, "disagree": 0}, "on_each_pair's_order": {"agree": 3, "disagree": 0}, "mean_difference": 18.3, "mean_absolute_difference_as_percent_of_the_mean_size": 0.6, "mean_absolute_difference_in_changes_between_members_as_percent_of_their_mean_size": 2.1}, "PBEsol against r²SCAN": {"on_each_member's_sign": {"agree": 3, "disagree": 0}, "on_each_pair's_order": {"agree": 3, "disagree": 0}, "mean_difference": -149.0, "mean_absolute_difference_as_percent_of_the_mean_size": 4.6, "mean_absolute_difference_in_changes_between_members_as_percent_of_their_mean_size": 0.5}, "RPBE against r²SCAN": {"on_each_member's_sign": {"agree": 3, "disagree": 0}, "on_each_pair's_order": {"agree": 3, "disagree": 0}, "mean_difference": -92.0, "mean_absolute_difference_as_percent_of_the_mean_size": 2.8, "mean_absolute_difference_in_changes_between_members_as_percent_of_their_mean_size": 2.8}}}]}